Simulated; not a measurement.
{"material": "Fddd Sc₂Se₃(001) on F-43m BP(110)", "family": "junctions of semiconductors and insulators", "design": {"substrate": "BP", "film": "Sc2Se3", "fit": 1}, "method": "One abrupt interface between two stoichiometric slabs in vacuum, at 0 K, with the film strained to the substrate. Indices are on the axes of each space group's standard setting. Each crystal was relaxed beforehand in r²SCAN+rVV10 in VASP. The learned potential PET-MAD ranked its faces and endings, and with D3 chose the arrangement, and but for magnetic metals and some other magnets set the film's thinning and inner displacements and each slab's far face, which DFT holds as they are. r²SCAN+rVV10 in our DFT code (PAW, 480 eV, dipole correction) relaxed up to 6 Å on each side of the interface, and the same atoms of each slab alone, for up to three pairs of endings. The values are those of the pair with the highest work of separation less the cost of its two cuts, which is the potential's less what the bare slabs gain in DFT. Band edges are those of the unstrained bulk crystals in HSE06, plus any spin–orbit shift from r²SCAN in VASP, lined up by the atoms' potentials in each slab's middle, and followed to the interface along any field there.", "check_against_measurements": {"summary": "The valence offsets were compared with published measurements on 103 pairs, whatever face was measured, and the conduction offsets on 40, many of them derived from measured gaps. They were 0.91 and 0.93 eV off (root mean square). Half of the valence offsets were within 0.38 eV, but 19 missed by over 1 eV, and the worst by 3.9 eV. Sorted afterwards, those with a face that is said to be made neutral by a partly filled plane, or with a warning of a field, did no better than predicting no change, and those with a gap of over 6 eV were about 1.2 eV off. The work and the dipole are unchecked. About a fifth of the library was added after this comparison: most of its magnets, ordered alloys and semimetals, every crystal of over 24 atoms, and those with Pr, Nd or a noble gas.", "properties": {"valence offset": {"bar": "missed, with a mean error in a change of 0.92 eV, against a bar of 0.35 and 1.76 for predicting no change", "least_change_taken_as_resolved": "0.95 eV"}, "conduction offset": {"bar": "missed, with a mean error in a change of 0.70 eV, against a bar of 0.35 and 1.42 for predicting no change", "least_change_taken_as_resolved": "0.95 eV"}}}, "known_limit": "Our DFT code often warns that a k-mesh, which is shifted off Γ, lacks the crystal's symmetry. For 107 bulk crystals with that warning, the HSE06 gaps were within 0.1 eV of VASP's. Its effect on the slabs is untested.", "warnings": ["Nothing tests how far the two crystals would react in time, or whether this interface could be grown. Other faces, endings or oxygen contents can give very different values."], "caution": "Some of these results are doubtful; see the notes after them.", "substrate": {"formula": "BP", "space_group": "F-43m", "lattice_lengths_A": [4.527, 4.527, 4.527], "face": "(110)", "cells_in_the_ending": 1, "outer_planes_before_relaxing": "BP, BP at 1.6 Å", "on_the_relaxed_bare_face": "each element's outermost atom lies at a depth of 0.0 Å for P and 0.5 Å for B", "hse06_gap_eV": 1.95, "r2scan_rvv10_gap_without_spin_orbit_coupling_eV": 1.38, "spin_orbit_coupling_included": false, "bare_ionisation_energy_eV": 6.09, "bare_electron_affinity_eV": 4.14}, "film": {"formula": "Sc2Se3", "space_group": "Fddd", "lattice_lengths_A": [7.689, 10.84, 23.003], "face": "(001)", "cells_in_the_ending": 1, "outer_planes_before_relaxing": "ScSe₂, Sc₂Se₂ at 1.9 Å", "on_the_relaxed_bare_face": "each element's outermost atom lies at a depth of 0.0 Å for Se and 0.3 Å for Sc", "note": "The lattice lengths are the unstrained crystal's, and the bare levels the strained film's.", "hse06_gap_eV": 1.25, "r2scan_rvv10_gap_without_spin_orbit_coupling_eV": 0.9, "spin_orbit_coupling_included": true, "bare_ionisation_energy_eV": 5.52, "bare_electron_affinity_eV": 4.27}, "fit": "2 cells of Sc₂Se₃(001) on 6 of BP(110), with [100] along [1-1-1], in 86.9 Å² and 248 atoms; the film is strained by +2.3% and +2.0% in the plane and −0.8% along its normal", "values": {"valence_offset_eV": -0.13, "conduction_offset_eV": -0.83, "work_of_separation_J_per_m2": 0.38, "shortest_distance_across_A": 2.13, "interface_dipole_eV": -0.69, "alignment": "between types I and II, as the two valence edges are nearly level"}, "standard_errors": {}, "definitions": {"valence_offset_eV": "The film's valence edge less the substrate's.", "conduction_offset_eV": "The film's conduction edge less the substrate's.", "work_of_separation_J_per_m2": "The energy to part the interface into two relaxed slabs, with the film still strained.", "shortest_distance_across_A": "The shortest distance between an atom of the substrate and one of the film.", "interface_dipole_eV": "How far joining raises the film's levels against the substrate's, from where a common vacuum level puts them."}, "search": ["the learned potential PET-MAD, with D3's dispersion, relaxed 32 placings, and has a work of separation of 0.55 J/m² for this one", "BP ends, before relaxing and in one cell of its face, in BP, BP at 1.6 Å", "Sc₂Se₃ ends, before relaxing and in one cell of its face, in ScSe₂, Sc₂Se₂ at 1.9 Å"], "other_endings": [], "bonding": "shortest distance across 2.13 Å (Se–B, the film's atom first); contacts within 1.17 times their covalent radii and 0.7 Å of both atoms' shortest: Se–B 2.3 per nm² at 2.13–2.19 Å, Se–P 2.3 per nm² at 2.30–2.37 Å, Sc–B 2.3 per nm² at 2.31–2.93 Å, Sc–P 3.5 per nm² at 2.52–3.08 Å", "structure": {"cell_A": [[6.402, 4.527, 0.0], [-6.402, 9.054, 0.0], [0.0, 0.0, 57.6]], "symbols": "B P B P B P B P B P B P B P B P B P B P B P B P B P B P B P B P B P B P B P B P B P B P B P B P B P B P B P B P B P B P B P B P B P B P B P B P B P B P B P B P B P B P B P B P B P B P B P B P B P B P B P B P B P B P B P B P B P B P B P B P B P B P B P B P B P B P B P B P B P B P B P B P B P B P B P B P B P B P B P B P B P B P B P B P Sc Se Se Sc Se Se Sc Se Se Sc Sc Se Se Sc Se Se Sc Se Se Sc Sc Se Se Sc Se Se Sc Se Se Sc Sc Se Se Sc Se Se Sc Se Se Sc Sc Se Se Sc Se Se Sc Se Se Sc Sc Se Se Sc Se Se Sc Se Se Sc Sc Se Se Sc Se Se Sc Se Se Sc Sc Se Se Sc Se Se Sc Se Se Sc", "substrate_atoms": 168, "positions_from_the_learned_potential_A": [[-1.6, 6.56, 7.37], [-3.2, 5.61, 6.9], [-3.2, 4.53, 8.62], [-1.6, 7.95, 8.64], [-1.6, 6.79, 10.25], [-3.2, 5.66, 10.24], [-3.2, 4.53, 11.85], [-1.6, 7.92, 11.85], [-1.6, 6.79, 13.45], [-3.2, 5.66, 13.45], [-3.2, 4.53, 15.05], [-1.6, 7.92, 15.05], [-1.6, 6.79, 16.65], [-3.2, 5.66, 16.65], [-3.2, 4.53, 18.25], [-1.6, 7.92, 18.25], [-1.6, 6.79, 19.85], [-3.2, 5.66, 19.85], [-3.2, 4.53, 21.45], [-1.6, 7.92, 21.45], [-1.6, 6.79, 23.05], [-3.2, 5.66, 23.05], [3.2, 9.05, 24.64], [-1.61, 7.94, 24.66], [-1.61, 6.81, 26.28], [-3.21, 5.71, 26.25], [3.19, 8.85, 27.51], [-1.67, 8.07, 27.82], [-1.6, 11.08, 7.37], [-3.2, 10.14, 6.9], [-3.2, 9.06, 8.62], [4.8, 3.43, 8.64], [-1.6, 11.32, 10.25], [-3.2, 10.18, 10.24], [-3.2, 9.05, 11.85], [-1.6, 12.45, 11.85], [-1.6, 11.32, 13.45], [-3.2, 10.19, 13.45], [-3.2, 9.05, 15.05], [4.8, 3.4, 15.05], [-1.6, 11.32, 16.65], [-3.2, 10.19, 16.65], [-3.2, 9.05, 18.25], [4.8, 3.4, 18.25], [-1.6, 11.32, 19.85], [-3.2, 10.19, 19.85], [-3.2, 9.05, 21.45], [4.8, 3.4, 21.45], [-1.59, 11.31, 23.04], [-3.2, 10.19, 23.03], [-3.21, 9.07, 24.62], [-1.58, 12.44, 24.63], [-1.58, 11.3, 26.2], [-3.19, 10.23, 26.21], [-3.22, 9.14, 27.72], [-1.56, 12.28, 27.89], [1.6, 2.03, 7.37], [0.0, 1.09, 6.9], [0.0, 0.0, 8.62], [1.6, 3.43, 8.64], [1.6, 2.26, 10.25], [0.0, 1.13, 10.24], [0.0, 0.0, 11.85], [1.6, 3.4, 11.85], [1.6, 2.26, 13.45], [-0.0, 1.13, 13.45], [0.0, 0.0, 15.05], [1.6, 3.4, 15.05], [1.6, 2.26, 16.65], [-0.0, 1.13, 16.65], [0.0, 0.0, 18.25], [1.6, 3.4, 18.25], [1.6, 2.26, 19.85], [-0.0, 1.13, 19.85], [0.0, 0.0, 21.45], [1.6, 3.4, 21.45], [1.6, 2.27, 23.05], [-0.0, 1.14, 23.05], [-0.0, 0.01, 24.64], [1.59, 3.41, 24.65], [1.59, 2.26, 26.26], [-0.02, 1.16, 26.28], [-0.02, 13.34, 27.56], [1.56, 3.48, 27.83], [1.6, 6.56, 7.37], [0.0, 5.61, 6.9], [0.0, 4.53, 8.62], [1.6, 7.95, 8.64], [1.6, 6.79, 10.25], [0.0, 5.66, 10.24], [-0.0, 4.53, 11.85], [1.6, 7.92, 11.85], [1.6, 6.79, 13.45], [-0.0, 5.66, 13.45], [-0.0, 4.53, 15.05], [1.6, 7.92, 15.05], [1.6, 6.79, 16.65], [-0.0, 5.66, 16.65], [-0.0, 4.53, 18.25], [1.6, 7.92, 18.25], [1.6, 6.79, 19.85], [-0.0, 5.66, 19.85], [-0.0, 4.53, 21.45], [1.6, 7.92, 21.45], [1.6, 6.78, 23.03], [-0.01, 5.66, 23.04], [-0.02, 4.52, 24.62], [1.61, 7.9, 24.62], [1.62, 6.72, 26.17], [-0.02, 5.69, 26.23], [-0.07, 4.38, 27.56], [1.61, 7.82, 27.74], [1.6, 11.08, 7.37], [0.0, 10.14, 6.9], [0.0, 9.06, 8.62], [-4.8, 7.95, 8.64], [1.6, 11.32, 10.25], [0.0, 10.18, 10.24], [-0.0, 9.05, 11.85], [-4.8, 7.92, 11.85], [1.6, 11.32, 13.45], [0.0, 10.19, 13.45], [-0.0, 9.05, 15.05], [-4.8, 7.92, 15.05], [-4.8, 6.79, 16.65], [0.0, 10.19, 16.65], [-0.0, 9.05, 18.25], [-4.8, 7.92, 18.25], [1.6, 11.32, 19.85], [0.0, 10.19, 19.85], [-0.0, 9.05, 21.45], [-4.8, 7.92, 21.45], [1.6, 11.32, 23.05], [0.0, 10.18, 23.06], [0.02, 9.04, 24.67], [-4.81, 7.93, 24.65], [1.59, 11.32, 26.27], [0.01, 10.18, 26.28], [0.08, 8.99, 27.86], [-4.76, 7.97, 27.87], [4.8, 6.56, 7.37], [3.2, 5.61, 6.9], [3.2, 4.53, 8.62], [-1.6, 3.43, 8.64], [4.8, 6.79, 10.25], [3.2, 5.66, 10.24], [3.2, 4.53, 11.85], [-1.6, 3.4, 11.85], [-1.6, 2.26, 13.45], [3.2, 5.66, 13.45], [3.2, 4.53, 15.05], [-1.6, 3.4, 15.05], [-1.6, 2.26, 16.65], [3.2, 5.66, 16.65], [3.2, 4.53, 18.25], [-1.6, 3.4, 18.25], [-1.6, 2.26, 19.85], [3.2, 5.66, 19.85], [3.2, 4.53, 21.45], [-1.6, 3.4, 21.45], [4.8, 6.79, 23.05], [3.2, 5.65, 23.06], [3.22, 4.5, 24.66], [-1.61, 3.39, 24.66], [4.78, 6.8, 26.29], [3.22, 5.62, 26.29], [3.31, 4.41, 27.87], [-1.64, 3.42, 28.0], [-3.96, 6.11, 50.33], [-5.43, 8.2, 50.7], [-2.49, 4.0, 50.7], [-0.76, 11.76, 48.88], [0.83, 9.46, 48.72], [-2.34, 7.27, 48.72], [-3.96, 9.5, 48.86], [-2.36, 3.92, 46.94], [-5.55, 8.29, 46.94], [-3.96, 6.1, 46.83], [-0.76, 4.97, 44.99], [-2.37, 7.17, 44.96], [0.85, 9.57, 44.96], [-0.76, 8.36, 43.14], [-5.59, 8.34, 43.1], [-2.32, 3.86, 43.11], [-3.96, 6.1, 43.06], [0.78, 9.51, 41.24], [-2.29, 7.22, 41.24], [-0.76, 4.97, 41.21], [-0.76, 1.58, 39.29], [-2.3, 3.83, 39.26], [-5.62, 8.38, 39.26], [2.44, 7.23, 37.44], [-2.32, 7.26, 37.4], [0.81, 9.47, 37.4], [-0.76, 4.97, 37.36], [-5.55, 8.43, 35.54], [-2.37, 3.77, 35.54], [-0.76, 1.57, 35.51], [2.46, 7.24, 33.68], [0.9, 9.48, 33.6], [-2.4, 7.27, 33.55], [-4.03, 6.13, 31.72], [-2.33, 3.93, 31.8], [-5.54, 8.35, 31.7], [-0.72, 8.4, 31.81], [-1.98, 7.0, 29.87], [0.6, 9.66, 29.85], [2.41, 7.44, 30.11], [2.44, 3.84, 50.33], [0.97, 5.94, 50.7], [-2.49, 10.79, 50.7], [-0.76, 4.97, 48.88], [0.83, 2.67, 48.72], [4.06, 5.0, 48.72], [2.44, 7.23, 48.86], [-2.36, 10.71, 46.94], [0.85, 6.02, 46.94], [2.44, 3.84, 46.83], [-0.76, 11.76, 44.99], [4.03, 4.9, 44.96], [0.85, 2.78, 44.96], [-0.76, 1.57, 43.14], [0.81, 6.08, 43.1], [-2.32, 10.65, 43.11], [2.44, 3.84, 43.06], [0.78, 2.72, 41.24], [4.11, 4.96, 41.24], [-0.76, 11.76, 41.21], [-0.76, 8.37, 39.29], [-2.3, 10.62, 39.26], [0.78, 6.11, 39.26], [-3.96, 9.5, 37.44], [4.08, 4.99, 37.4], [0.81, 2.68, 37.4], [-0.76, 11.76, 37.36], [0.85, 6.17, 35.54], [-2.37, 10.56, 35.54], [-0.76, 8.36, 35.51], [-3.96, 9.48, 33.63], [0.78, 2.62, 33.47], [4.09, 5.03, 33.5], [2.45, 3.82, 31.8], [-2.34, 10.62, 31.8], [0.88, 6.13, 31.8], [-0.81, 1.56, 31.59], [3.65, 5.17, 29.82], [1.18, 2.42, 29.82], [-3.72, 9.25, 29.97]], "relaxed_positions_A": [[-1.6, 6.56, 7.37], [-3.2, 5.61, 6.9], [-3.2, 4.53, 8.62], [-1.6, 7.95, 8.64], [-1.6, 6.79, 10.25], [-3.2, 5.66, 10.24], [-3.2, 4.53, 11.85], [-1.6, 7.92, 11.85], [-1.6, 6.79, 13.45], [-3.2, 5.66, 13.45], [-3.2, 4.53, 15.05], [-1.6, 7.92, 15.05], [-1.6, 6.79, 16.65], [-3.2, 5.66, 16.65], [-3.2, 4.53, 18.25], [-1.6, 7.92, 18.25], [-1.6, 6.79, 19.85], [-3.2, 5.66, 19.85], [-3.2, 4.53, 21.45], [-1.6, 7.92, 21.45], [-1.61, 6.79, 23.06], [-3.21, 5.66, 23.05], [3.19, 9.06, 24.64], [-1.61, 7.94, 24.67], [-1.61, 6.8, 26.29], [-3.22, 5.68, 26.26], [3.17, 8.85, 27.56], [-1.67, 8.06, 27.81], [-1.6, 11.08, 7.37], [-3.2, 10.14, 6.9], [-3.2, 9.06, 8.62], [4.8, 3.43, 8.64], [-1.6, 11.32, 10.25], [-3.2, 10.18, 10.24], [-3.2, 9.05, 11.85], [-1.6, 12.45, 11.85], [-1.6, 11.32, 13.45], [-3.2, 10.19, 13.45], [-3.2, 9.05, 15.05], [4.8, 3.4, 15.05], [-1.6, 11.32, 16.65], [-3.2, 10.19, 16.65], [-3.2, 9.05, 18.25], [4.8, 3.4, 18.25], [-1.6, 11.32, 19.85], [-3.2, 10.19, 19.85], [-3.2, 9.05, 21.45], [4.8, 3.4, 21.45], [-1.6, 11.32, 23.04], [-3.2, 10.19, 23.04], [-3.21, 9.07, 24.64], [-1.59, 12.44, 24.65], [-1.57, 11.3, 26.21], [-3.19, 10.22, 26.22], [-3.24, 9.1, 27.7], [-1.56, 12.26, 27.92], [1.6, 2.03, 7.37], [0.0, 1.09, 6.9], [0.0, 0.0, 8.62], [1.6, 3.43, 8.64], [1.6, 2.26, 10.25], [0.0, 1.13, 10.24], [0.0, 0.0, 11.85], [1.6, 3.4, 11.85], [1.6, 2.26, 13.45], [0.0, 1.13, 13.45], [0.0, 0.0, 15.05], [1.6, 3.4, 15.05], [1.6, 2.26, 16.65], [0.0, 1.13, 16.65], [0.0, 0.0, 18.25], [1.6, 3.4, 18.25], [1.6, 2.26, 19.85], [0.0, 1.13, 19.85], [0.0, 0.0, 21.45], [1.6, 3.4, 21.45], [1.6, 2.27, 23.06], [0.0, 1.14, 23.06], [-0.0, 0.01, 24.65], [1.59, 3.41, 24.66], [1.6, 2.27, 26.27], [-0.02, 1.17, 26.3], [-0.02, 13.32, 27.54], [1.56, 3.49, 27.83], [1.6, 6.56, 7.37], [0.0, 5.61, 6.9], [0.0, 4.53, 8.62], [1.6, 7.95, 8.64], [1.6, 6.79, 10.25], [0.0, 5.66, 10.24], [0.0, 4.53, 11.85], [1.6, 7.92, 11.85], [1.6, 6.79, 13.45], [0.0, 5.66, 13.45], [0.0, 4.53, 15.05], [1.6, 7.92, 15.05], [1.6, 6.79, 16.65], [0.0, 5.66, 16.65], [0.0, 4.53, 18.25], [1.6, 7.92, 18.25], [1.6, 6.79, 19.85], [0.0, 5.66, 19.85], [0.0, 4.53, 21.45], [1.6, 7.92, 21.45], [1.6, 6.78, 23.03], [-0.01, 5.66, 23.04], [-0.02, 4.52, 24.63], [1.61, 7.9, 24.63], [1.6, 6.71, 26.17], [-0.03, 5.67, 26.22], [-0.07, 4.4, 27.61], [1.57, 7.8, 27.74], [1.6, 11.08, 7.37], [0.0, 10.14, 6.9], [0.0, 9.06, 8.62], [-4.8, 7.95, 8.64], [1.6, 11.32, 10.25], [0.0, 10.18, 10.24], [0.0, 9.05, 11.85], [-4.8, 7.92, 11.85], [1.6, 11.32, 13.45], [0.0, 10.19, 13.45], [0.0, 9.05, 15.05], [-4.8, 7.92, 15.05], [-4.8, 6.79, 16.65], [0.0, 10.19, 16.65], [0.0, 9.05, 18.25], [-4.8, 7.92, 18.25], [1.6, 11.32, 19.85], [0.0, 10.19, 19.85], [0.0, 9.05, 21.45], [-4.8, 7.92, 21.45], [1.59, 11.32, 23.06], [0.0, 10.18, 23.06], [0.01, 9.03, 24.67], [-4.81, 7.93, 24.67], [1.59, 11.31, 26.27], [0.01, 10.17, 26.28], [0.05, 8.98, 27.86], [-4.77, 7.95, 27.88], [4.8, 6.56, 7.37], [3.2, 5.61, 6.9], [3.2, 4.53, 8.62], [-1.6, 3.43, 8.64], [4.8, 6.79, 10.25], [3.2, 5.66, 10.24], [3.2, 4.53, 11.85], [-1.6, 3.4, 11.85], [-1.6, 2.26, 13.45], [3.2, 5.66, 13.45], [3.2, 4.53, 15.05], [-1.6, 3.4, 15.05], [-1.6, 2.26, 16.65], [3.2, 5.66, 16.65], [3.2, 4.53, 18.25], [-1.6, 3.4, 18.25], [-1.6, 2.26, 19.85], [3.2, 5.66, 19.85], [3.2, 4.53, 21.45], [-1.6, 3.4, 21.45], [4.8, 6.79, 23.06], [3.2, 5.65, 23.06], [3.22, 4.51, 24.67], [-1.62, 3.39, 24.67], [4.78, 6.81, 26.31], [3.21, 5.62, 26.3], [3.3, 4.41, 27.88], [-1.65, 3.44, 28.03], [-3.94, 6.09, 50.34], [-5.42, 8.18, 50.71], [-2.47, 3.98, 50.71], [-0.74, 11.74, 48.89], [0.84, 9.44, 48.73], [-2.32, 7.25, 48.73], [-3.94, 9.48, 48.87], [-2.35, 3.9, 46.95], [-5.54, 8.27, 46.95], [-3.94, 6.08, 46.84], [-0.74, 4.95, 45.0], [-2.35, 7.15, 44.97], [0.86, 9.55, 44.97], [-0.74, 8.35, 43.15], [-5.58, 8.32, 43.11], [-2.3, 3.85, 43.12], [-3.94, 6.08, 43.07], [0.79, 9.49, 41.25], [-2.28, 7.2, 41.25], [-0.74, 4.95, 41.22], [-0.74, 1.56, 39.3], [-2.28, 3.81, 39.27], [-5.61, 8.36, 39.27], [2.46, 7.21, 37.45], [-2.3, 7.24, 37.41], [0.83, 9.46, 37.41], [-0.74, 4.95, 37.37], [-5.54, 8.42, 35.55], [-2.35, 3.75, 35.55], [-0.74, 1.56, 35.52], [2.47, 7.24, 33.66], [0.93, 9.47, 33.62], [-2.39, 7.27, 33.57], [-4.0, 6.1, 31.71], [-2.29, 3.91, 31.83], [-5.51, 8.36, 31.7], [-0.67, 8.35, 31.82], [-1.97, 6.96, 29.89], [0.61, 9.63, 29.87], [2.5, 7.46, 30.06], [2.46, 3.82, 50.34], [0.99, 5.92, 50.71], [-2.47, 10.78, 50.71], [-0.74, 4.95, 48.89], [0.84, 2.65, 48.73], [4.08, 4.98, 48.73], [2.46, 7.22, 48.87], [-2.35, 10.69, 46.95], [0.87, 6.01, 46.95], [2.46, 3.82, 46.84], [-0.74, 11.74, 45.0], [4.05, 4.88, 44.97], [0.86, 2.76, 44.97], [-0.74, 1.56, 43.15], [0.83, 6.06, 43.11], [-2.3, 10.64, 43.12], [2.46, 3.82, 43.07], [0.79, 2.7, 41.25], [4.13, 4.94, 41.25], [-0.74, 11.74, 41.22], [-0.74, 8.35, 39.3], [-2.28, 10.6, 39.27], [0.79, 6.1, 39.27], [-3.94, 9.48, 37.45], [4.1, 4.98, 37.41], [0.83, 2.66, 37.41], [-0.74, 11.74, 37.37], [0.86, 6.15, 35.55], [-2.35, 10.54, 35.55], [-0.74, 8.35, 35.52], [-3.95, 9.46, 33.62], [0.8, 2.6, 33.5], [4.1, 5.02, 33.52], [2.46, 3.78, 31.82], [-2.31, 10.61, 31.84], [0.93, 6.14, 31.79], [-0.77, 1.52, 31.61], [3.66, 5.13, 29.84], [1.21, 2.35, 29.8], [-3.62, 9.23, 29.97]], "largest_force_eV_per_A": 0.065}, "notes_on_the_results": {"warnings": ["The joined cell has next to no gap in r²SCAN, so the offsets depend on how the states there are filled."]}, "run_times": ["structure search with the learned potential PET-MAD and D3 (248 atoms): 672 s on 16 vCPUs (Intel Xeon).", "r²SCAN+rVV10 potentials and edges of a bulk crystal in our DFT code, 2 runs (2 to 20 atoms): 6 to 9 s each on 16 vCPUs (AMD EPYC, Intel Xeon).", "HSE06 band edges of a bulk crystal in our DFT code (2 atoms): 7 s on 16 vCPUs (Intel Xeon).", "HSE06 band edges of a bulk crystal in our DFT code (20 atoms): 35 s on 60 vCPUs (AMD EPYC).", "r²SCAN+rVV10 relaxation of a slab in our DFT code, 3 runs (80 to 248 atoms): 89 to 581 s each on 16 vCPUs (AMD EPYC).", "r²SCAN+rVV10 single point of a slab in our DFT code, 3 runs (80 to 248 atoms): 52 to 386 s each on 16 vCPUs (AMD EPYC)."]}